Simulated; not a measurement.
{"series": "Adsorption of compounds of Hf on bare amorphous InGaZnO₄", "what_changes": "the ligands", "about": "These values are gathered from the members' own records, and the series may have further members that aren't given here. A pair of members is compared in the methods that have both. The methods disagree on it if two put it in opposite orders, each by more than any stated margin, and it's otherwise too close to tell if one is within that margin. Signs are counted likewise. A percentage is null where the mean size is within the margin. Agreement between methods doesn't show that they're right.", "quantities": [{"quantity": "adsorption energy, in eV", "methods_and_checks": ["Plane-wave PAW DFT, with one adsorbate in a periodic slab's cell. A learned potential proposed the poses, r²SCAN+rVV10 relaxed the best, and the other functionals took its lowest structure, which they relaxed again on metals and left as it was elsewhere, so another form may be lower in them. Each value is for the lowest structure found in which the adsorbate stays whole, counted from the clean slab and the free adsorbate, and is negative for binding. A member that reacted in every start, or in effect in its lowest structure, is missing. Reactions weren't searched for and no barrier was calculated, so a member with no remark on a lower product may be only metastable too. Members can also differ in their cell, as each one's coverage shows, and unlike surfaces in their slab's thickness and in how fully they're ended."], "members": [{"member": "HfCl4", "note": "0.9 per nm²; Hf bonded to the surface's O at 2.00 Å; its class is unchecked against measurements", "r²SCAN+rVV10": -3.81, "rev-vdW-DF2": -3.17, "RPBE-D3": -2.77, "HSE06-D3": -3.87, "ωB97M-V": -3.97}, {"member": "Hf(NMe2)4", "note": "0.9 per nm²; Hf bonded to the surface's O at 2.03 Å, with 1 Hf–N bond much stretched; its class is unchecked against measurements; its own record has a doubt", "r²SCAN+rVV10": -4.4, "rev-vdW-DF2": -3.55, "RPBE-D3": -3.37, "HSE06-D3": -4.24, "ωB97M-V": -4.64}, {"member": "HfCp(NMe2)3", "note": "0.9 per nm²; Hf bonded to the surface's O at 2.09 Å; its class is unchecked against measurements", "r²SCAN+rVV10": -3.61, "rev-vdW-DF2": -2.95, "RPBE-D3": -3.06, "HSE06-D3": -3.53, "ωB97M-V": -3.74}], "agreement": {"margin": 0.05, "all methods": {"on_each_member's_sign": {"agree": 3, "disagree": 0}, "on_each_pair's_order": {"agree": 2, "disagree": 1}}, "rev-vdW-DF2 against r²SCAN+rVV10": {"on_each_member's_sign": {"agree": 3, "disagree": 0}, "on_each_pair's_order": {"agree": 3, "disagree": 0}, "mean_difference": 0.717, "mean_absolute_difference_as_percent_of_the_mean_size": 18.2, "mean_absolute_difference_in_changes_between_members_as_percent_of_their_mean_size": 26.6}, "RPBE-D3 against r²SCAN+rVV10": {"on_each_member's_sign": {"agree": 3, "disagree": 0}, "on_each_pair's_order": {"agree": 2, "disagree": 1}, "mean_difference": 0.873, "mean_absolute_difference_as_percent_of_the_mean_size": 22.2, "mean_absolute_difference_in_changes_between_members_as_percent_of_their_mean_size": 62.0}, "HSE06-D3 against r²SCAN+rVV10": {"on_each_member's_sign": {"agree": 3, "disagree": 0}, "on_each_pair's_order": {"agree": 3, "disagree": 0}, "mean_difference": 0.06, "mean_absolute_difference_as_percent_of_the_mean_size": 2.5, "mean_absolute_difference_in_changes_between_members_as_percent_of_their_mean_size": 27.8}, "ωB97M-V against r²SCAN+rVV10": {"on_each_member's_sign": {"agree": 3, "disagree": 0}, "on_each_pair's_order": {"agree": 3, "disagree": 0}, "mean_difference": -0.177, "mean_absolute_difference_as_percent_of_the_mean_size": 4.5, "mean_absolute_difference_in_changes_between_members_as_percent_of_their_mean_size": 13.9}}}]}